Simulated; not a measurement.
{"material": "Fm-3m HfO₂(110) on F-43m BeS(110)", "family": "junctions of semiconductors and insulators", "design": {"substrate": "BeS", "film": "HfO2 Fm-3m", "fit": 1}, "method": "One abrupt interface between two stoichiometric slabs in vacuum, at 0 K, with the film strained to the substrate. Indices are on the axes of each space group's standard setting. Each crystal was relaxed beforehand in r²SCAN+rVV10 in VASP. The learned potential PET-MAD ranked its faces and endings, and with D3 chose the arrangement, and but for magnetic metals and some other magnets set the film's thinning and inner displacements and each slab's far face, which DFT holds as they are. r²SCAN+rVV10 in our DFT code (PAW, 480 eV, dipole correction) relaxed up to 6 Å on each side of the interface, and the same atoms of each slab alone, for up to three pairs of endings. The values are those of the pair with the highest work of separation less the cost of its two cuts, which is the potential's less what the bare slabs gain in DFT. Band edges are those of the unstrained bulk crystals in HSE06, plus any spin–orbit shift from r²SCAN in VASP, lined up by the atoms' potentials in each slab's middle, and followed to the interface along any field there.", "check_against_measurements": {"summary": "The valence offsets were compared with published measurements on 103 pairs, whatever face was measured, and the conduction offsets on 40, many of them derived from measured gaps. They were 0.91 and 0.93 eV off (root mean square). Half of the valence offsets were within 0.38 eV, but 19 missed by over 1 eV, and the worst by 3.9 eV. Sorted afterwards, those with a face that is said to be made neutral by a partly filled plane, or with a warning of a field, did no better than predicting no change, and those with a gap of over 6 eV were about 1.2 eV off. The work and the dipole are unchecked. About a fifth of the library was added after this comparison: most of its magnets, ordered alloys and semimetals, every crystal of over 24 atoms, and those with Pr, Nd or a noble gas.", "properties": {"valence offset": {"bar": "missed, with a mean error in a change of 0.92 eV, against a bar of 0.35 and 1.76 for predicting no change", "least_change_taken_as_resolved": "0.95 eV"}, "conduction offset": {"bar": "missed, with a mean error in a change of 0.70 eV, against a bar of 0.35 and 1.42 for predicting no change", "least_change_taken_as_resolved": "0.95 eV"}}}, "known_limit": "Our DFT code often warns that a k-mesh, which is shifted off Γ, lacks the crystal's symmetry. For 107 bulk crystals with that warning, the HSE06 gaps were within 0.1 eV of VASP's. Its effect on the slabs is untested.", "warnings": ["Nothing tests how far the two crystals would react in time, or whether this interface could be grown. Other faces, endings or oxygen contents can give very different values."], "substrate": {"formula": "BeS", "space_group": "F-43m", "lattice_lengths_A": [4.865, 4.865, 4.865], "face": "(110)", "cells_in_the_ending": 1, "outer_planes_before_relaxing": "BeS, BeS at 1.7 Å", "on_the_relaxed_bare_face": "each element's outermost atom lies at a depth of 0.0 Å for S and 0.5 Å for Be", "hse06_gap_eV": 4.08, "r2scan_rvv10_gap_without_spin_orbit_coupling_eV": 3.53, "spin_orbit_coupling_included": false, "bare_ionisation_energy_eV": 7.18, "bare_electron_affinity_eV": 3.1}, "film": {"formula": "HfO2", "space_group": "Fm-3m", "lattice_lengths_A": [5.038, 5.038, 5.038], "face": "(110)", "cells_in_the_ending": 1, "outer_planes_before_relaxing": "HfO₂, HfO₂ at 1.8 Å", "on_the_relaxed_bare_face": "each element's outermost atom lies at a depth of 0.0 Å for O and 0.3 Å for Hf", "note": "The lattice lengths are the unstrained crystal's, and the bare levels the strained film's.", "hse06_gap_eV": 5.43, "r2scan_rvv10_gap_without_spin_orbit_coupling_eV": 4.29, "spin_orbit_coupling_included": true, "bare_ionisation_energy_eV": 6.31, "bare_electron_affinity_eV": 0.88}, "fit": "1 cell of HfO₂(110) on 1 of BeS(110), with [1-10] along [1-10], in 16.7 Å² and 55 atoms; the film is strained by −3.4% and −3.4% in the plane and +3.3% along its normal", "values": {"valence_offset_eV": -3.37, "conduction_offset_eV": -2.02, "work_of_separation_J_per_m2": 2.16, "shortest_distance_across_A": 1.6, "interface_dipole_eV": -4.23, "alignment": "staggered (type II), with the lower conduction edge in HfO₂ and the higher valence edge in BeS"}, "standard_errors": {}, "definitions": {"valence_offset_eV": "The film's valence edge less the substrate's.", "conduction_offset_eV": "The film's conduction edge less the substrate's.", "work_of_separation_J_per_m2": "The energy to part the interface into two relaxed slabs, with the film still strained.", "shortest_distance_across_A": "The shortest distance between an atom of the substrate and one of the film.", "interface_dipole_eV": "How far joining raises the film's levels against the substrate's, from where a common vacuum level puts them."}, "search": ["the learned potential PET-MAD, with D3's dispersion, relaxed 32 placings, and has a work of separation of 2.34 J/m² for this one", "BeS ends, before relaxing and in one cell of its face, in BeS, BeS at 1.7 Å", "HfO₂ ends, before relaxing and in one cell of its face, in HfO₂, HfO₂ at 1.8 Å"], "other_endings": [], "bonding": "shortest distance across 1.60 Å (O–Be, the film's atom first); contacts within 1.17 times their covalent radii and 0.7 Å of both atoms' shortest: O–Be 6.0 per nm² at 1.60 Å, Hf–S 6.0 per nm² at 2.61 Å", "structure": {"cell_A": [[3.44, 0.0, 0.0], [0.0, 4.865, 0.0], [0.0, 0.0, 51.2]], "symbols": "Be S Be S Be S Be S Be S Be S Be S Be S Be S Be S Be S Hf O O Hf O O Hf O O Hf O O Hf O O Hf O O Hf O O Hf O O Hf O O Hf O O Hf O O", "substrate_atoms": 22, "positions_from_the_learned_potential_A": [[3.44, 4.53, 7.05], [1.72, 3.59, 6.56], [1.72, 2.43, 8.31], [0.0, 1.22, 8.37], [0.0, 4.86, 10.1], [1.72, 3.64, 10.07], [1.72, 2.43, 11.79], [0.0, 1.22, 11.79], [0.0, 0.0, 13.51], [1.72, 3.65, 13.51], [1.72, 2.43, 15.23], [0.0, 1.22, 15.23], [0.0, 0.0, 16.95], [1.72, 3.65, 16.95], [1.72, 2.43, 18.67], [0.0, 1.22, 18.67], [3.44, 4.86, 20.4], [1.72, 3.65, 20.37], [1.72, 2.42, 22.09], [3.44, 1.2, 22.09], [3.44, 0.02, 23.92], [1.72, 3.62, 23.79], [1.72, 2.04, 44.38], [3.44, 0.84, 44.64], [3.44, 3.25, 44.64], [0.0, 4.47, 42.91], [1.72, 3.24, 42.74], [1.72, 0.84, 42.74], [1.72, 2.04, 40.85], [3.44, 0.8, 40.91], [0.0, 3.29, 40.91], [3.44, 4.48, 39.07], [1.72, 3.24, 39.07], [1.72, 0.86, 39.07], [1.72, 2.05, 37.23], [3.44, 0.8, 37.23], [3.44, 3.29, 37.23], [3.44, 4.48, 35.39], [1.72, 3.24, 35.39], [1.72, 0.86, 35.39], [1.72, 2.05, 33.55], [3.44, 0.8, 33.55], [3.44, 3.29, 33.55], [3.44, 4.48, 31.71], [1.72, 3.24, 31.71], [1.72, 0.86, 31.71], [1.72, 2.1, 29.93], [3.44, 0.91, 29.66], [3.44, 3.4, 29.91], [3.44, 4.29, 27.94], [1.72, 2.96, 28.1], [1.72, 0.51, 27.39], [1.72, 2.04, 25.93], [3.44, 1.02, 25.13], [3.44, 3.2, 26.28]], "relaxed_positions_A": [[3.44, 4.53, 7.05], [1.72, 3.59, 6.56], [1.72, 2.43, 8.31], [0.0, 1.22, 8.37], [0.0, 4.86, 10.1], [1.72, 3.64, 10.07], [1.72, 2.43, 11.79], [0.0, 1.22, 11.79], [0.0, 0.0, 13.51], [1.72, 3.65, 13.51], [1.72, 2.43, 15.23], [0.0, 1.22, 15.23], [0.0, 0.0, 16.95], [1.72, 3.65, 16.95], [1.72, 2.43, 18.67], [0.0, 1.22, 18.67], [3.44, 4.86, 20.39], [1.72, 3.65, 20.38], [1.72, 2.42, 22.08], [3.44, 1.21, 22.11], [3.44, 0.04, 23.92], [1.72, 3.64, 23.81], [1.72, 2.04, 44.36], [3.44, 0.83, 44.62], [3.44, 3.24, 44.62], [0.0, 4.47, 42.89], [1.72, 3.24, 42.73], [1.72, 0.84, 42.73], [1.72, 2.04, 40.83], [3.44, 0.8, 40.9], [0.0, 3.28, 40.9], [3.44, 4.47, 39.06], [1.72, 3.23, 39.06], [1.72, 0.85, 39.06], [1.72, 2.04, 37.22], [3.44, 0.8, 37.22], [3.44, 3.28, 37.22], [3.44, 4.47, 35.38], [1.72, 3.23, 35.38], [1.72, 0.85, 35.38], [1.72, 2.04, 33.54], [3.44, 0.8, 33.54], [3.44, 3.28, 33.54], [3.44, 4.47, 31.7], [1.72, 3.23, 31.7], [1.72, 0.85, 31.7], [1.72, 2.1, 29.88], [3.44, 0.92, 29.7], [3.44, 3.41, 29.9], [3.44, 4.33, 27.93], [1.72, 3.01, 28.09], [1.72, 0.59, 27.48], [1.72, 2.08, 25.91], [3.44, 1.02, 25.18], [3.44, 3.24, 26.28]], "largest_force_eV_per_A": 0.066}, "notes_on_the_results": {"warnings": ["In the slab of HfO₂, the elements' potentials have shifted from the bulk's by amounts that differ by 0.40 eV, and their mean places its edges."]}, "run_times": ["structure search with the learned potential PET-MAD and D3 (55 atoms): 235 s on 16 vCPUs (AMD EPYC).", "r²SCAN+rVV10 potentials and edges of a bulk crystal in our DFT code, 2 runs (2 to 3 atoms): 4 to 7 s each on 16 vCPUs (AMD EPYC, Intel Xeon).", "HSE06 band edges of a bulk crystal in our DFT code, 2 runs (2 to 3 atoms): 6 to 8 s each on 16 vCPUs (AMD EPYC, Intel Xeon).", "r²SCAN+rVV10 relaxation of a slab in our DFT code, 3 runs (22 to 55 atoms): 27 to 235 s each on 16 vCPUs (Intel Xeon).", "r²SCAN+rVV10 single point of a slab in our DFT code, 3 runs (22 to 55 atoms): 13 to 53 s each on 16 vCPUs (AMD EPYC, Intel Xeon)."]}